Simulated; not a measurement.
{"formula": "Cs2Hg2ThS5", "space_group": "P2/c", "property": "Bader charges", "method": {"name": "r²SCAN+rVV10, with Bader's analysis of the density", "program": "our DFT code", "known_error": "In our tests on over 100 crystals, our DFT code's and VASP's mean charges of an element differed by 0.01 e in the median, and by about 0.3 e at most, in perchlorates, where our DFT code's match a calculation with all the electrons."}, "notes": ["Sites are numbered by element in the order of the structure's list, and are given only where an element's atoms differ by 0.05 e or more.", "A Bader charge is not an oxidation state: in a salt it's usually smaller, and in an alloy it also counts how the atoms share the space.", "Our own script averages the atoms' charges, and gives any maximum of the density on a bond between two like atoms of a non-metal or metalloid to those atoms.", "The values leave out spin–orbit coupling.", "The remaining notes are on the crystal's structure and ground state.", "The gap in r²SCAN+rVV10 is typically 20 to 30% too narrow, by our tests."], "structure": {"cell": {"a": 9.961, "b": 4.202, "c": 15.906, "beta": 113.55}, "sites": [["Cs", "4g", 0.2563, 0.2219, 0.0503], ["Hg", "4g", 0.3566, 0.1256, 0.8076], ["Th", "2e", 0, 0.2698, 0.25], ["S", "2f", 0.5, 0.5601, 0.25], ["S", "4g", 0.0659, 0.2299, 0.6567], ["S", "4g", 0.2888, 0.2896, 0.3854]], "relaxed_in": "r²SCAN+rVV10", "starting_structure": "a guess, made by putting other elements into another crystal's structure, and relaxing or resizing it with learned potentials"}, "values": {"mean_charges_e": {"Cs": 0.82, "Hg": 0.49, "Th": 2.37, "S": -1.0}, "charges_of_unlike_sites_e": {"S1": -0.68, "S2": -1.23, "S3": -0.93}, "mean_basin_volumes_Å3": {"Cs": 37.6, "Hg": 25.3, "Th": 21.0, "S": 31.7}}, "ground_state": {"method": "r²SCAN+rVV10", "program": "our DFT code", "energy_above_hull_meV_per_atom": 5, "magnetic_order": "none"}, "run_times": {"this_property": ["Our DFT code, r²SCAN+rVV10 single point with Bader charges (20 atoms, 60 k-points): 22 s on 16 vCPUs (Intel Xeon)."]}}